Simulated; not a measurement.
{"material": "R-3m Sr₃P₂O₈(0001) on Fm-3m RbCl(100)", "family": "junctions of semiconductors and insulators", "design": {"substrate": "RbCl", "film": "Sr3P2O8", "fit": 1}, "method": "One abrupt interface between two stoichiometric slabs in vacuum, at 0 K, with the film strained to the substrate. Indices are on the axes of each space group's standard setting. Each crystal was relaxed beforehand in r²SCAN+rVV10 in VASP. The learned potential PET-MAD ranked its faces and endings, and with D3 chose the arrangement, and but for magnetic metals and some other magnets set the film's thinning and inner displacements and each slab's far face, which DFT holds as they are. r²SCAN+rVV10 in our DFT code (PAW, 480 eV, dipole correction) relaxed up to 6 Å on each side of the interface, and the same atoms of each slab alone, for up to three pairs of endings. The values are those of the pair with the highest work of separation less the cost of its two cuts, which is the potential's less what the bare slabs gain in DFT. Band edges are those of the unstrained bulk crystals in HSE06, plus any spin–orbit shift from r²SCAN in VASP, lined up by the atoms' potentials in each slab's middle, and followed to the interface along any field there.", "check_against_measurements": {"summary": "The valence offsets were compared with published measurements on 103 pairs, whatever face was measured, and the conduction offsets on 40, many of them derived from measured gaps. They were 0.91 and 0.93 eV off (root mean square). Half of the valence offsets were within 0.38 eV, but 19 missed by over 1 eV, and the worst by 3.9 eV. Sorted afterwards, those with a face that is said to be made neutral by a partly filled plane, or with a warning of a field, did no better than predicting no change, and those with a gap of over 6 eV were about 1.2 eV off. The work and the dipole are unchecked. About a fifth of the library was added after this comparison: most of its magnets, ordered alloys and semimetals, every crystal of over 24 atoms, and those with Pr, Nd or a noble gas.", "properties": {"valence offset": {"bar": "missed, with a mean error in a change of 0.92 eV, against a bar of 0.35 and 1.76 for predicting no change", "least_change_taken_as_resolved": "0.95 eV"}, "conduction offset": {"bar": "missed, with a mean error in a change of 0.70 eV, against a bar of 0.35 and 1.42 for predicting no change", "least_change_taken_as_resolved": "0.95 eV"}}}, "known_limit": "Our DFT code often warns that a k-mesh, which is shifted off Γ, lacks the crystal's symmetry. For 107 bulk crystals with that warning, the HSE06 gaps were within 0.1 eV of VASP's. Its effect on the slabs is untested.", "warnings": ["Nothing tests how far the two crystals would react in time, or whether this interface could be grown. Other faces, endings or oxygen contents can give very different values."], "substrate": {"formula": "RbCl", "space_group": "Fm-3m", "lattice_lengths_A": [6.553, 6.553, 6.553], "face": "(100)", "cells_in_the_ending": 1, "outer_planes_before_relaxing": "RbCl, RbCl at 3.3 Å", "on_the_relaxed_bare_face": "each element's outermost atom lies at a depth of 0.0 Å for Cl and 0.0 Å for Rb", "hse06_gap_eV": 6.29, "r2scan_rvv10_gap_without_spin_orbit_coupling_eV": 5.52, "spin_orbit_coupling_included": true, "bare_ionisation_energy_eV": 6.93, "bare_electron_affinity_eV": 0.64}, "film": {"formula": "Sr3P2O8", "space_group": "R-3m", "lattice_lengths_A": [5.363, 5.363, 19.742], "face": "(0001)", "cells_in_the_ending": 1, "outer_planes_before_relaxing": "Sr, O₃ at 0.5 Å, P at 1.1 Å, SrO₂ at 2.5 Å", "on_the_relaxed_bare_face": "each element's outermost atom lies at a depth of 0.0 Å for Sr, 0.3 Å for O and 0.9 Å for P", "note": "The lattice lengths are the unstrained crystal's, and the bare levels the strained film's.", "hse06_gap_eV": 7.53, "r2scan_rvv10_gap_without_spin_orbit_coupling_eV": 6.48, "spin_orbit_coupling_included": true, "bare_ionisation_energy_eV": 5.47, "bare_electron_affinity_eV": -2.07}, "fit": "5 cells of Sr₃P₂O₈(0001) on 6 of RbCl(100), with [10-10] along [011], in 128.8 Å² and 267 atoms; the film is strained by +3.7% and −0.2% in the plane and −0.7% along its normal", "values": {"valence_offset_eV": 0.87, "conduction_offset_eV": 2.11, "work_of_separation_J_per_m2": 0.49, "shortest_distance_across_A": 2.91, "interface_dipole_eV": -0.6, "alignment": "staggered (type II), with the lower conduction edge in RbCl and the higher valence edge in Sr₃P₂O₈"}, "standard_errors": {}, "definitions": {"valence_offset_eV": "The film's valence edge less the substrate's.", "conduction_offset_eV": "The film's conduction edge less the substrate's.", "work_of_separation_J_per_m2": "The energy to part the interface into two relaxed slabs, with the film still strained.", "shortest_distance_across_A": "The shortest distance between an atom of the substrate and one of the film.", "interface_dipole_eV": "How far joining raises the film's levels against the substrate's, from where a common vacuum level puts them."}, "search": ["the learned potential PET-MAD, with D3's dispersion, relaxed 32 placings, and has a work of separation of 0.51 J/m² for this one", "RbCl ends, before relaxing and in one cell of its face, in RbCl, RbCl at 3.3 Å", "Sr₃P₂O₈ ends, before relaxing and in one cell of its face, in Sr, O₃ at 0.5 Å, P at 1.1 Å, SrO₂ at 2.5 Å"], "other_endings": [], "bonding": "shortest distance across 2.91 Å (O–Rb, the film's atom first); contacts within 1.17 times their covalent radii and 0.7 Å of both atoms' shortest: O–Rb 6.2 per nm² at 2.91–3.30 Å, Sr–Cl 4.7 per nm² at 2.92–3.39 Å, Sr–Rb 1.6 per nm² at 3.49–3.58 Å, P–Rb 0.8 per nm² at 3.64 Å", "structure": {"cell_A": [[-9.268, 0.0, 0.0], [-4.634, -13.902, 0.0], [0.0, 0.0, 50.4]], "symbols": "Rb Cl Rb Cl Rb Cl Rb Cl Rb Cl Rb Cl Rb Cl Rb Cl Rb Cl Rb Cl Rb Cl Rb Cl Rb Cl Rb Cl Rb Cl Rb Cl Rb Cl Rb Cl Rb Cl Rb Cl Rb Cl Rb Cl Rb Cl Rb Cl Rb Cl Rb Cl Rb Cl Rb Cl Rb Cl Rb Cl Rb Cl Rb Cl Rb Cl Rb Cl Rb Cl Rb Cl Sr O O O P O Sr O P O O O Sr Sr O O O P O Sr O P O O O Sr Sr O O O P O Sr O P O O O Sr Sr O O O P O Sr O P O O O Sr Sr O O O P O Sr O P O O O Sr Sr O O O P O Sr O P O O O Sr Sr O O O P O Sr O P O O O Sr Sr O O O P O Sr O P O O O Sr Sr O O O P O Sr O P O O O Sr Sr O O O P O Sr O P O O O Sr Sr O O O P O Sr O P O O O Sr Sr O O O P O Sr O P O O O Sr Sr O O O P O Sr O P O O O Sr Sr O O O P O Sr O P O O O Sr Sr O O O P O Sr O P O O O Sr", "substrate_atoms": 72, "positions_from_the_learned_potential_A": [[-6.95, -6.95, 6.77], [-9.27, -9.26, 6.76], [-9.26, -9.26, 10.02], [-6.95, -6.94, 10.01], [-6.95, -6.95, 13.31], [-9.27, -9.27, 13.31], [-9.27, -9.27, 16.59], [-6.95, -6.95, 16.59], [-6.94, -6.9, 19.91], [-9.27, -9.26, 19.89], [-9.29, -9.2, 23.16], [-6.99, -6.71, 23.16], [-6.95, -2.31, 6.77], [-9.27, -4.63, 6.76], [-9.26, -4.63, 10.02], [-6.95, -2.31, 10.01], [-6.95, -2.32, 13.31], [-9.27, -4.63, 13.31], [-9.27, -4.63, 16.59], [-6.95, -2.32, 16.59], [-6.94, -2.38, 19.92], [-9.32, -4.64, 19.88], [-9.47, -4.64, 23.18], [-6.98, -2.56, 23.16], [-2.32, -6.95, 6.77], [-4.64, -9.26, 6.76], [-4.63, -9.26, 10.02], [-11.58, -6.94, 10.01], [-2.32, -6.95, 13.31], [-4.63, -9.27, 13.31], [-4.63, -9.27, 16.59], [-2.32, -6.95, 16.59], [-2.34, -6.96, 19.77], [-4.65, -9.28, 19.91], [-4.63, -9.28, 23.24], [-11.62, -7.06, 22.99], [-2.32, -2.31, 6.77], [-4.64, -4.63, 6.76], [-4.63, -4.63, 10.02], [-2.31, -2.31, 10.01], [-2.32, -2.32, 13.31], [-4.63, -4.63, 13.31], [-4.63, -4.63, 16.59], [-2.32, -2.32, 16.59], [-2.35, -2.32, 19.77], [-4.6, -4.64, 19.92], [-4.45, -4.66, 23.53], [-2.36, -2.25, 22.99], [-6.95, -11.58, 6.77], [-9.27, -13.9, 6.76], [-9.26, -13.89, 10.02], [-6.95, -11.58, 10.01], [-6.95, -11.58, 13.31], [-4.63, -0.0, 13.31], [-4.63, -0.0, 16.59], [-6.95, -11.58, 16.59], [-6.96, -11.59, 19.83], [-9.28, -13.9, 19.92], [-9.24, -13.9, 23.27], [-6.98, -11.45, 23.1], [-11.59, -11.58, 6.77], [-4.64, -13.9, 6.76], [-13.89, -13.89, 10.02], [-11.58, -11.58, 10.01], [-11.58, -11.58, 13.31], [0.0, 0.0, 13.31], [0.0, 0.0, 16.59], [-11.58, -11.58, 16.59], [-11.59, -11.6, 19.84], [-0.01, -0.02, 19.89], [-0.04, -0.09, 23.16], [-11.62, -11.74, 23.11], [-8.6, -13.04, 43.64], [-6.21, -3.18, 43.24], [-6.26, -0.66, 43.21], [-4.06, -1.88, 43.36], [-5.47, -1.91, 42.74], [-8.58, -13.05, 41.36], [-11.74, -13.02, 41.35], [-5.35, -1.93, 41.21], [-8.59, -13.04, 39.82], [-7.85, -0.64, 39.33], [-12.48, -11.52, 39.32], [-10.05, -13.04, 39.33], [-5.49, -1.91, 38.8], [-11.65, -13.04, 37.27], [-4.66, -0.4, 36.71], [-4.66, -3.43, 36.71], [-7.11, -1.9, 36.74], [-8.56, -1.91, 36.2], [-11.7, -13.03, 34.85], [-5.48, -1.91, 34.76], [-8.52, -1.91, 34.68], [-11.67, -13.03, 33.32], [-10.93, -11.76, 32.82], [-6.3, -0.4, 32.82], [-13.12, -13.04, 32.78], [-3.95, -10.25, 32.26], [-5.47, -1.91, 30.73], [-7.74, -0.4, 30.17], [-12.38, -11.75, 30.16], [-10.19, -13.02, 30.28], [-11.63, -13.02, 29.71], [-5.26, -1.8, 28.3], [-8.69, -13.17, 28.18], [-11.49, -13.03, 28.18], [-5.5, -1.9, 26.78], [-4.87, -0.65, 26.1], [-4.76, -3.16, 26.23], [-6.98, -2.0, 26.45], [-11.69, -12.84, 25.89], [-8.6, -1.91, 43.64], [-10.84, -5.96, 43.24], [-1.62, -3.44, 43.21], [-8.7, -4.66, 43.36], [-10.11, -4.69, 42.74], [-8.58, -1.93, 41.36], [-2.47, -1.9, 41.35], [-9.99, -4.71, 41.21], [-8.59, -1.91, 39.82], [-3.22, -3.42, 39.33], [-3.22, -0.4, 39.32], [-0.78, -1.91, 39.33], [-10.12, -4.69, 38.8], [-2.38, -1.91, 37.27], [-9.3, -3.19, 36.71], [-9.29, -6.21, 36.71], [-2.47, -4.68, 36.74], [-3.92, -4.69, 36.2], [-2.43, -1.91, 34.85], [-10.11, -4.69, 34.76], [-3.89, -4.69, 34.68], [-2.4, -1.91, 33.32], [-1.66, -0.64, 32.82], [-1.67, -3.18, 32.82], [-3.85, -1.92, 32.78], [-8.58, -13.03, 32.26], [-10.1, -4.69, 30.73], [-3.12, -3.19, 30.17], [-3.1, -0.65, 30.2], [-0.92, -1.94, 30.29], [-2.36, -1.92, 29.72], [-10.17, -4.68, 28.29], [-8.71, -1.85, 28.18], [-2.24, -1.9, 28.19], [-10.16, -4.7, 26.76], [-9.46, -3.43, 26.2], [-9.41, -5.94, 26.22], [-2.34, -4.73, 26.2], [-2.42, -1.95, 25.89], [-8.6, -7.48, 43.64], [-10.84, -11.52, 43.24], [-10.89, -9.0, 43.21], [-8.7, -10.22, 43.36], [-10.11, -10.25, 42.74], [-8.58, -7.49, 41.36], [-11.74, -7.46, 41.35], [-9.99, -10.27, 41.21], [-8.59, -7.48, 39.82], [-3.22, -8.98, 39.33], [-3.22, -5.96, 39.32], [-10.05, -7.48, 39.33], [-10.12, -10.25, 38.8], [-11.65, -7.47, 37.27], [-9.3, -8.75, 36.71], [-9.29, -11.77, 36.71], [-11.74, -10.24, 36.74], [-3.92, -10.25, 36.2], [-11.7, -7.47, 34.85], [-10.11, -10.25, 34.76], [-3.89, -10.26, 34.68], [-11.67, -7.47, 33.32], [-10.93, -6.2, 32.82], [-10.94, -8.74, 32.82], [-3.85, -7.48, 32.78], [-3.95, -4.69, 32.26], [-10.1, -10.25, 30.73], [-3.1, -8.74, 30.18], [-3.11, -6.19, 30.19], [-10.19, -7.46, 30.29], [-11.62, -7.46, 29.72], [-9.98, -10.07, 28.32], [-8.69, -7.53, 28.17], [-11.51, -7.45, 28.19], [-10.12, -10.21, 26.8], [-9.45, -9.0, 26.1], [-9.42, -11.51, 26.31], [-11.6, -10.26, 26.38], [-11.68, -7.43, 25.89], [-3.96, -4.69, 43.64], [-6.21, -8.74, 43.24], [-6.26, -6.22, 43.21], [-4.06, -7.44, 43.36], [-5.47, -7.47, 42.74], [-3.94, -4.71, 41.36], [-7.11, -4.68, 41.35], [-5.35, -7.49, 41.21], [-3.95, -4.7, 39.82], [-7.85, -6.2, 39.33], [-7.85, -3.18, 39.32], [-5.41, -4.69, 39.33], [-5.49, -7.47, 38.8], [-7.02, -4.69, 37.27], [-4.66, -5.97, 36.71], [-4.66, -8.99, 36.71], [-7.11, -7.46, 36.74], [-8.56, -7.47, 36.2], [-7.07, -4.69, 34.85], [-5.48, -7.47, 34.76], [-8.52, -7.47, 34.68], [-7.03, -4.69, 33.32], [-6.29, -3.42, 32.82], [-6.3, -5.96, 32.82], [-8.48, -4.7, 32.78], [-8.58, -1.91, 32.26], [-5.47, -7.47, 30.73], [-7.75, -5.97, 30.14], [-7.74, -3.42, 30.13], [-5.56, -4.7, 30.26], [-6.99, -4.7, 29.67], [-5.27, -7.56, 28.29], [-4.0, -4.73, 28.17], [-6.85, -4.72, 28.15], [-5.49, -7.5, 26.76], [-4.84, -6.21, 26.19], [-4.77, -8.72, 26.11], [-6.97, -7.56, 26.41], [-7.08, -4.64, 25.84], [-3.96, -10.26, 43.64], [-1.58, -0.4, 43.24], [-6.26, -11.78, 43.21], [-13.33, -13.0, 43.36], [-5.47, -13.03, 42.74], [-3.94, -10.27, 41.36], [-7.11, -10.24, 41.35], [-5.35, -13.05, 41.21], [-3.95, -10.26, 39.82], [-7.85, -11.76, 39.33], [-7.85, -8.74, 39.32], [-5.41, -10.26, 39.33], [-5.49, -13.03, 38.8], [-7.02, -10.25, 37.27], [-4.66, -11.53, 36.71], [-9.29, -0.64, 36.71], [-7.11, -13.02, 36.74], [-8.56, -13.03, 36.2], [-7.07, -10.25, 34.85], [-5.48, -13.03, 34.76], [-8.52, -13.04, 34.68], [-7.03, -10.25, 33.32], [-6.29, -8.98, 32.82], [-6.3, -11.52, 32.82], [-8.48, -10.26, 32.78], [-8.58, -7.47, 32.26], [-5.47, -13.04, 30.73], [-7.75, -11.54, 30.15], [-7.73, -8.99, 30.17], [-5.56, -10.28, 30.29], [-6.99, -10.27, 29.71], [-5.37, -13.19, 28.31], [-4.06, -10.14, 28.19], [-6.84, -10.26, 28.19], [-5.49, -13.07, 26.78], [-4.82, -11.77, 26.29], [-0.13, -0.37, 26.11], [-6.97, -13.09, 26.34], [-7.06, -10.38, 25.9]], "relaxed_positions_A": [[-6.95, -6.95, 6.77], [-9.27, -9.26, 6.76], [-9.26, -9.26, 10.02], [-6.95, -6.94, 10.01], [-6.95, -6.95, 13.31], [-9.27, -9.27, 13.31], [-9.27, -9.27, 16.59], [-6.95, -6.95, 16.59], [-6.94, -6.9, 19.93], [-9.27, -9.26, 19.88], [-9.28, -9.19, 23.16], [-6.98, -6.7, 23.16], [-6.95, -2.31, 6.77], [-9.27, -4.63, 6.76], [-9.26, -4.63, 10.02], [-6.95, -2.31, 10.01], [-6.95, -2.32, 13.31], [-9.27, -4.63, 13.31], [-9.27, -4.63, 16.59], [-6.95, -2.32, 16.59], [-6.93, -2.37, 19.93], [-9.32, -4.64, 19.88], [-9.48, -4.64, 23.18], [-6.97, -2.57, 23.16], [-2.32, -6.95, 6.77], [-4.64, -9.26, 6.76], [-4.63, -9.26, 10.02], [-11.58, -6.94, 10.01], [-2.32, -6.95, 13.31], [-4.63, -9.27, 13.31], [-4.63, -9.27, 16.59], [-2.32, -6.95, 16.59], [-2.34, -6.96, 19.78], [-4.64, -9.28, 19.91], [-4.62, -9.29, 23.24], [-11.62, -7.06, 22.98], [-2.32, -2.31, 6.77], [-4.64, -4.63, 6.76], [-4.63, -4.63, 10.02], [-2.31, -2.31, 10.01], [-2.32, -2.32, 13.31], [-4.63, -4.63, 13.31], [-4.63, -4.63, 16.59], [-2.32, -2.32, 16.59], [-2.34, -2.32, 19.78], [-4.59, -4.64, 19.92], [-4.43, -4.66, 23.55], [-2.36, -2.25, 22.98], [-6.95, -11.58, 6.77], [-9.27, -13.9, 6.76], [-9.26, -13.89, 10.02], [-6.95, -11.58, 10.01], [-6.95, -11.58, 13.31], [-4.63, 0.0, 13.31], [-4.63, 0.0, 16.59], [-6.95, -11.58, 16.59], [-6.96, -11.58, 19.84], [-9.27, -13.9, 19.92], [-9.23, -13.89, 23.27], [-6.97, -11.45, 23.08], [-11.59, -11.58, 6.77], [-4.64, -13.9, 6.76], [-13.89, -13.89, 10.02], [-11.58, -11.58, 10.01], [-11.58, -11.58, 13.31], [0.0, 0.0, 13.31], [0.0, 0.0, 16.59], [-11.58, -11.58, 16.59], [-11.59, -11.6, 19.85], [-0.01, -0.02, 19.88], [-0.04, -0.09, 23.16], [-11.61, -11.74, 23.09], [-8.6, -13.04, 43.63], [-6.21, -3.18, 43.24], [-6.26, -0.66, 43.21], [-4.07, -1.88, 43.36], [-5.48, -1.91, 42.74], [-8.58, -13.06, 41.35], [-11.75, -13.02, 41.35], [-5.36, -1.93, 41.2], [-8.59, -13.04, 39.82], [-7.86, -0.64, 39.33], [-12.49, -11.52, 39.31], [-10.05, -13.04, 39.32], [-5.49, -1.91, 38.8], [-11.65, -13.04, 37.27], [-4.67, -0.41, 36.71], [-4.66, -3.43, 36.71], [-7.11, -1.9, 36.74], [-8.56, -1.91, 36.2], [-11.7, -13.03, 34.85], [-5.48, -1.91, 34.76], [-8.53, -1.92, 34.67], [-11.67, -13.03, 33.32], [-10.93, -11.76, 32.82], [-6.31, -0.4, 32.82], [-13.12, -13.05, 32.78], [-3.95, -10.25, 32.26], [-5.48, -1.91, 30.73], [-7.74, -0.4, 30.17], [-12.38, -11.75, 30.15], [-10.19, -13.02, 30.28], [-11.63, -13.03, 29.7], [-5.26, -1.8, 28.3], [-8.68, -13.17, 28.18], [-11.49, -13.04, 28.17], [-5.5, -1.91, 26.78], [-4.88, -0.65, 26.1], [-4.75, -3.16, 26.22], [-6.98, -2.02, 26.44], [-11.69, -12.85, 25.89], [-8.6, -1.92, 43.63], [-10.85, -5.96, 43.24], [-1.63, -3.44, 43.21], [-8.7, -4.66, 43.36], [-10.11, -4.69, 42.74], [-8.58, -1.93, 41.35], [-2.48, -1.9, 41.35], [-9.99, -4.71, 41.2], [-8.59, -1.92, 39.82], [-3.22, -3.42, 39.33], [-3.22, -0.4, 39.31], [-0.78, -1.92, 39.32], [-10.13, -4.69, 38.8], [-2.39, -1.91, 37.27], [-9.3, -3.19, 36.71], [-9.3, -6.21, 36.71], [-2.48, -4.68, 36.74], [-3.93, -4.7, 36.2], [-2.44, -1.91, 34.85], [-10.12, -4.69, 34.76], [-3.9, -4.7, 34.67], [-2.4, -1.91, 33.32], [-1.66, -0.64, 32.82], [-1.67, -3.18, 32.82], [-3.86, -1.92, 32.78], [-8.58, -13.03, 32.26], [-10.11, -4.7, 30.73], [-3.12, -3.2, 30.17], [-3.1, -0.65, 30.19], [-0.93, -1.94, 30.28], [-2.36, -1.92, 29.72], [-10.17, -4.68, 28.29], [-8.71, -1.85, 28.18], [-2.25, -1.91, 28.19], [-10.17, -4.7, 26.75], [-9.47, -3.43, 26.19], [-9.41, -5.94, 26.21], [-2.34, -4.73, 26.2], [-2.41, -1.95, 25.88], [-8.6, -7.48, 43.63], [-10.85, -11.52, 43.24], [-10.89, -9.0, 43.21], [-8.7, -10.22, 43.36], [-10.11, -10.25, 42.74], [-8.58, -7.49, 41.35], [-11.75, -7.46, 41.35], [-9.99, -10.27, 41.2], [-8.59, -7.48, 39.82], [-3.22, -8.98, 39.33], [-3.22, -5.96, 39.31], [-10.05, -7.48, 39.32], [-10.13, -10.25, 38.8], [-11.65, -7.48, 37.27], [-9.3, -8.75, 36.71], [-9.3, -11.77, 36.71], [-11.75, -10.24, 36.74], [-3.93, -10.26, 36.2], [-11.7, -7.47, 34.85], [-10.12, -10.26, 34.76], [-3.9, -10.26, 34.67], [-11.67, -7.47, 33.32], [-10.93, -6.2, 32.82], [-10.94, -8.74, 32.82], [-3.86, -7.48, 32.78], [-3.95, -4.69, 32.26], [-10.11, -10.26, 30.73], [-3.1, -8.74, 30.18], [-3.12, -6.2, 30.19], [-10.19, -7.46, 30.28], [-11.63, -7.46, 29.72], [-9.99, -10.07, 28.31], [-8.69, -7.53, 28.17], [-11.52, -7.45, 28.18], [-10.12, -10.21, 26.79], [-9.45, -9.0, 26.1], [-9.42, -11.5, 26.3], [-11.6, -10.26, 26.36], [-11.67, -7.43, 25.88], [-3.97, -4.7, 43.63], [-6.21, -8.74, 43.24], [-6.26, -6.22, 43.21], [-4.07, -7.44, 43.36], [-5.48, -7.47, 42.74], [-3.95, -4.71, 41.35], [-7.11, -4.68, 41.35], [-5.36, -7.49, 41.2], [-3.96, -4.7, 39.82], [-7.86, -6.2, 39.33], [-7.85, -3.18, 39.31], [-5.42, -4.7, 39.32], [-5.49, -7.47, 38.8], [-7.02, -4.7, 37.27], [-4.67, -5.97, 36.71], [-4.66, -8.99, 36.71], [-7.11, -7.46, 36.74], [-8.56, -7.48, 36.2], [-7.07, -4.69, 34.85], [-5.48, -7.47, 34.76], [-8.53, -7.48, 34.67], [-7.04, -4.69, 33.32], [-6.3, -3.42, 32.82], [-6.31, -5.96, 32.82], [-8.49, -4.7, 32.78], [-8.58, -1.91, 32.26], [-5.48, -7.48, 30.73], [-7.75, -5.97, 30.14], [-7.74, -3.42, 30.12], [-5.56, -4.7, 30.25], [-6.99, -4.7, 29.67], [-5.27, -7.55, 28.29], [-4.01, -4.73, 28.18], [-6.86, -4.72, 28.14], [-5.49, -7.5, 26.76], [-4.85, -6.2, 26.19], [-4.76, -8.71, 26.11], [-6.98, -7.56, 26.4], [-7.08, -4.64, 25.84], [-3.97, -10.26, 43.63], [-1.58, -0.4, 43.24], [-6.26, -11.78, 43.21], [-13.33, -13.0, 43.36], [-5.48, -13.03, 42.74], [-3.95, -10.28, 41.35], [-7.11, -10.24, 41.35], [-5.36, -13.05, 41.2], [-3.96, -10.26, 39.82], [-7.86, -11.76, 39.33], [-7.85, -8.74, 39.31], [-5.42, -10.26, 39.32], [-5.49, -13.03, 38.8], [-7.02, -10.26, 37.27], [-4.67, -11.53, 36.71], [-9.3, -0.65, 36.71], [-7.11, -13.02, 36.74], [-8.56, -13.04, 36.2], [-7.07, -10.25, 34.85], [-5.48, -13.04, 34.76], [-8.53, -13.04, 34.67], [-7.04, -10.25, 33.32], [-6.3, -8.98, 32.82], [-6.31, -11.52, 32.82], [-8.49, -10.27, 32.78], [-8.58, -7.47, 32.26], [-5.48, -13.04, 30.73], [-7.75, -11.54, 30.15], [-7.74, -8.99, 30.17], [-5.56, -10.28, 30.29], [-6.99, -10.27, 29.71], [-5.38, -13.19, 28.3], [-4.06, -10.14, 28.19], [-6.84, -10.26, 28.18], [-5.5, -13.07, 26.78], [-4.82, -11.76, 26.28], [-0.13, -0.37, 26.11], [-6.97, -13.09, 26.32], [-7.05, -10.38, 25.89]], "largest_force_eV_per_A": 0.036}, "run_times": ["structure search with the learned potential PET-MAD and D3 (267 atoms): 650 s on 16 vCPUs (AMD EPYC).", "r²SCAN+rVV10 potentials and edges of a bulk crystal in our DFT code, 2 runs (2 to 13 atoms): 4 to 6 s each on 16 vCPUs (AMD EPYC).", "HSE06 band edges of a bulk crystal in our DFT code, 2 runs (2 to 13 atoms): 5 to 11 s each on 16 vCPUs (AMD EPYC).", "r²SCAN+rVV10 relaxation of a slab in our DFT code, 3 runs (72 to 267 atoms): 50 to 518 s each on 16 vCPUs (Intel Xeon).", "r²SCAN+rVV10 single point of a slab in our DFT code (267 atoms): 315 s on 60 vCPUs (Intel Xeon).", "r²SCAN+rVV10 single point of a slab in our DFT code, 2 runs (72 to 195 atoms): 54 to 214 s each on 16 vCPUs (Intel Xeon)."]}